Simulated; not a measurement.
{"subject": "a clean grain boundary", "material": "NiAl (CsCl type)", "boundary": "Σ19 (331)[1-10] symmetric tilt boundary", "method": "Plane-wave PAW DFT in our DFT code, at 0 K, without vibrations or spin–orbit coupling. The cell is a periodic bicrystal of 148 atoms, with two equivalent boundaries about 12 Å apart. r²SCAN relaxed its atoms (to 0.01 eV/Å, from a shaken start in place of the program's test for saddles) and its third vector, with the other two held at r²SCAN's bulk lattice. The boundary's energy is the bicrystal's excess over the perfect crystal, on the same k-points in the plane. The work of separation is the energy to part one boundary into two faces in the same repeat, so it has no plastic work and no larger reconstruction. The faces are as the cut leaves them, and may keep part of the boundary. r²SCAN relaxed the faces on a coarser mesh, and their energy is on the bicrystal's. The values in PBEsol and RPBE are single points on r²SCAN's structures, scaled evenly to each method's own bulk volume. The bicrystal's mesh has 48 k-points, a Gaussian smearing of 0.15 eV is extrapolated to none, and the smooth cutoff's middle is 480 eV in r²SCAN, 450 eV in PBEsol and 450 eV in RPBE. The search for lower electronic states was on for these energies.", "search": "Potentials only proposed the structures. 1,629 trials, many with annealing, varied the grains' slide and the boundary's number of atoms, in repeats of up to 2 coincidence cells, at the crystal's own composition. Most ran on the learned potential NEP89, and the learned potential PET-MAD ranked the best. The first two searches, which were independent, did not end on the same energy. r²SCAN relaxed 4 candidates, and this is the lowest that ended soundly, or the simplest within 0.003 J/m² plus 0.7% of it. The cut is the weakest that the potential found among 128 flat and wavy ones.", "lab_check": "Our energies of conducting compounds' boundaries have no lab check, as we found no usable measurement.", "our_tests": "These are of samples from all our crystals. Of 62 boundaries searched again, about three times as long and from other seeds, 4 fell by 3 to 5% in energy and no other by over 1%. In 30, grains 1.7 times as thick changed the energy by 1.3% on average (at most 6.5%), and the excess volume by 0.03 Å (10% of its mean). Relaxing 13 again, with no symmetry and the program's own tolerances and test for saddles, left 12 within 0.5%, while one grain of the other transformed. On six, VASP's r²SCAN was within 3% of our DFT code's in the work of separation, and in the energy within 4%, or 0.003 J/m² for a twin of 0.02.", "doubts": ["Its work of separation is an upper bound, as a larger repeat or a further search may find a weaker cut.", "Some of these results are doubtful; see the notes after them."], "geometry": {"relation": "The upper grain is the lower one turned by 180° about the boundary's normal.", "disorientation_deg": 26.5, "lower_grain's_directions": {"x": "[1-10]", "y": "[11-6]"}, "r²SCAN_lattice_constants_A": [2.864, 2.864, 2.864], "in_series": ["symmetric tilt about [1-10], at 153.5° (the tilt angle, which is 0° on (001))"]}, "boundary_energy_J_m2": {"r²SCAN": 1.379, "PBEsol": 1.278, "RPBE": 1.13}, "work_of_separation_J_m2": {"r²SCAN": 2.7, "PBEsol": 2.88, "RPBE": 2.19}, "agreement": "The methods agree on the sign of the boundary's energy, and span 18% of r²SCAN's value. The methods agree on the sign of the work of separation, and span 26% of r²SCAN's value.", "r²SCAN_form": {"about": "A bond joins unlike atoms within 3.1 Å, so any between like atoms go uncounted. An atom is disturbed if its nearest shells, of twelve or more atoms, lie, as a root mean square, over a tenth of the shortest bond from their places in either grain. A hole's radius is the distance from its middle to the nearest nucleus. Counts are for one boundary.", "excess_volume_A3_per_A2": 0.32, "repeat_in_coincidence_cells": 2, "repeat's_area_A2": 71.5, "the_boundary's_plane_is": "no mirror or glide plane", "disturbed_atoms_per_nm2": 57.3, "net_bonds_missing_per_nm2": 19.6, "bonds_cut_in_separation_per_nm2": 30.8, "shortest_distances_A": {"bicrystal": {"Al–Al": 2.57, "Al–Ni": 2.32, "Ni–Ni": 2.32}, "bulk": {"Al–Al": 2.86, "Al–Ni": 2.48, "Ni–Ni": 2.86}}, "roomiest_hole's_radius_A": {"bicrystal": 1.99, "bulk": 1.6}}, "r²SCAN_sites": {"about": "The 12 most disturbed of the boundary's unlike sites, and then the bulk's.", "columns": ["element", "height_over_the_boundary_A", "in_each_repeat", "bonds", "shortest_bond_A", "mean_bond_A", "voronoi_volume_A3"], "rows": [["Ni", -0.69, 1, 6, 2.37, 2.52, 11.7], ["Ni", 0.17, 1, 6, 2.37, 2.43, 11.4], ["Al", 0.11, 1, 6, 2.37, 2.48, 13.5], ["Ni", 0.19, 1, 8, 2.41, 2.59, 12.0], ["Al", 0.25, 1, 6, 2.38, 2.51, 13.2], ["Ni", 0.69, 1, 7, 2.46, 2.6, 13.7], ["Ni", -0.42, 1, 7, 2.41, 2.59, 13.7], ["Al", 0.94, 1, 6, 2.33, 2.48, 12.8], ["Al", 0.91, 1, 7, 2.37, 2.46, 12.0], ["Al", -0.59, 1, 6, 2.35, 2.45, 12.2], ["Al", 2.31, 1, 7, 2.39, 2.46, 12.0], ["Al", -1.94, 1, 7, 2.37, 2.46, 12.0], ["Ni", "bulk", null, 8, 2.48, 2.48, 11.7], ["Al", "bulk", null, 8, 2.48, 2.48, 11.7]]}, "r²SCAN_other_forms": [{"repeat_in_coincidence_cells": 1, "boundary_energy_J_m2": 1.406, "excess_volume_A3_per_A2": 0.35}, {"repeat_in_coincidence_cells": 1, "boundary_energy_J_m2": 1.429, "excess_volume_A3_per_A2": 0.32}], "r²SCAN_structure": {"about": "The relaxed bicrystal, in Cartesian Å. One boundary lies at z = 12.48, and the other at about 0.", "cell": [[8.1, 0.0, 0.0], [-2.025, 8.827, 0.0], [0.0, 0.0, 24.957]], "atoms": ["Al 3.53 8.14 0.11", "Ni 4.08 1.21 0.17", "Ni 6.03 8.06 0.19", "Al 0.31 8.40 0.25", "Ni 6.80 1.43 0.69", "Al 4.91 5.97 0.91", "Al 1.22 6.03 0.94", "Ni 7.01 4.50 1.18", "Ni 2.98 4.41 1.20", "Al 5.03 3.14 1.39", "Al 0.84 3.18 1.41", "Ni 2.76 1.83 1.97", "Al 0.69 0.56 2.10", "Al 4.96 0.59 2.31", "Ni 4.87 7.92 2.46", "Ni 0.94 7.94 2.50", "Al -1.13 6.55 2.63", "Al 2.96 6.46 2.85", "Ni 0.84 5.08 3.12", "Ni 4.98 5.04 3.13", "Al 6.96 3.64 3.44", "Al 2.90 3.72 3.50", "Ni 0.91 2.32 3.84", "Ni 4.90 2.38 3.91", "Al 6.95 0.93 4.14", "Al 2.89 0.92 4.17", "Ni -1.16 8.35 4.36", "Ni 2.93 8.35 4.44", "Al 0.87 6.97 4.74", "Al 4.94 6.95 4.77", "Ni -1.13 5.58 5.06", "Ni 2.88 5.57 5.14", "Al 0.87 4.17 5.44", "Al 4.94 4.21 5.48", "Ni 6.98 2.77 5.75", "Ni 2.90 2.77 5.78", "Al 0.87 1.36 6.12", "Al 4.93 1.40 6.14", "Ni 2.89 0.00 6.39", "Ni 6.93 0.00 6.46", "Al -1.16 7.45 6.71", "Al 2.91 7.45 6.74", "Ni 0.86 6.05 7.03", "Ni 4.95 6.06 7.14", "Al 2.90 4.63 7.37", "Al 6.95 4.63 7.38", "Ni 0.87 3.21 7.75", "Ni 4.92 3.27 7.80", "Al 2.89 1.86 8.09", "Al 6.95 1.87 8.13", "Ni 4.95 0.51 8.45", "Ni 0.84 0.46 8.47", "Al 0.86 7.89 8.62", "Al 4.92 7.88 8.76", "Ni 2.84 6.44 8.96", "Ni -1.13 6.49 8.98", "Al 0.84 5.08 9.32", "Al 4.92 5.18 9.45", "Ni 2.88 3.81 9.63", "Ni 6.92 3.75 9.71", "Al 4.84 2.34 10.21", "Al 0.97 2.29 10.24", "Ni 2.92 0.79 10.26", "Ni 6.89 0.88 10.42", "Al 2.90 8.22 10.54", "Al -1.25 8.30 10.75", "Ni 0.75 6.96 10.80", "Al 2.96 5.60 11.46", "Al -1.18 5.69 11.46", "Ni 0.86 4.42 11.63", "Ni 5.02 4.38 11.73", "Ni 2.97 2.87 11.79", "Al 7.02 2.81 11.88", "Ni 4.89 7.24 12.06", "Al 2.54 0.69 12.59", "Ni 1.99 7.61 12.65", "Ni 0.05 0.77 12.67", "Al 5.77 0.43 12.73", "Ni -0.72 7.40 13.17", "Al 1.17 2.86 13.39", "Al 4.85 2.79 13.42", "Ni -0.93 4.33 13.66", "Ni 3.09 4.42 13.68", "Al 1.05 5.69 13.87", "Al 5.23 5.65 13.89", "Ni 3.31 6.99 14.45", "Al 5.38 8.26 14.58", "Al 1.12 8.23 14.78", "Ni 1.21 0.91 14.93", "Ni 5.13 0.89 14.98", "Al 7.20 2.27 15.10", "Al 3.12 2.37 15.33", "Ni 5.23 3.74 15.60", "Ni 1.09 3.79 15.61", "Al -0.89 5.19 15.92", "Al 3.17 5.11 15.98", "Ni 5.16 6.51 16.31", "Ni 1.18 6.45 16.39", "Al -0.88 7.89 16.61", "Al 3.18 7.91 16.65", "Ni 7.24 0.48 16.84", "Ni 3.15 0.47 16.92", "Al 5.20 1.86 17.22", "Al 1.13 1.87 17.25", "Ni 7.21 3.25 17.54", "Ni 3.19 3.26 17.62", "Al 5.20 4.66 17.92", "Al 1.14 4.62 17.96", "Ni -0.90 6.06 18.23", "Ni 3.18 6.06 18.26", "Al 5.21 7.47 18.60", "Al 1.14 7.43 18.62", "Ni 3.18 8.82 18.87", "Ni -0.86 8.82 18.94", "Al 7.24 1.38 19.19", "Al 3.17 1.38 19.22", "Ni 5.21 2.78 19.51", "Ni 1.13 2.77 19.62", "Al 3.18 4.20 19.85", "Al -0.87 4.20 19.86", "Ni 5.21 5.62 20.23", "Ni 1.16 5.56 20.28", "Al 3.18 6.97 20.57", "Al -0.87 6.96 20.61", "Ni 1.13 8.32 20.93", "Ni 5.23 8.36 20.95", "Al 5.21 0.93 21.10", "Al 1.16 0.95 21.24", "Ni 3.23 2.39 21.44", "Ni 7.20 2.33 21.46", "Al 5.23 3.75 21.80", "Al 1.16 3.64 21.93", "Ni 3.20 5.01 22.10", "Ni -0.84 5.07 22.19", "Al 1.23 6.49 22.68", "Al 5.11 6.54 22.72", "Ni 3.15 8.04 22.74", "Ni -0.82 7.95 22.90", "Al 3.17 0.61 23.02", "Al 7.33 0.53 23.23", "Ni 5.32 1.87 23.28", "Al 3.12 3.22 23.94", "Al 7.25 3.14 23.94", "Ni 5.22 4.41 24.11", "Ni 1.06 4.44 24.21", "Ni 3.10 5.95 24.27", "Al -0.94 6.02 24.36", "Ni 1.19 1.59 24.54"]}, "notes_on_the_results": {"doubts": ["Few or none of the search's random starts led straight to this form, so a lower one may well exist."]}, "run_times": ["search for the boundary's low forms, on the learned potential NEP89 (in LAMMPS) and the learned potential PET-MAD, 4 runs: 322 to 1,086 s each on 16 vCPUs (AMD EPYC).", "r²SCAN relaxation of the bulk, in our DFT code (2 atoms): 13 s on 16 vCPUs (AMD EPYC).", "r²SCAN relaxation of one form of the boundary, with single points of it and of the perfect crystal, in our DFT code, 3 runs (72 to 76 atoms): 127 to 269 s each on 16 vCPUs (AMD EPYC).", "r²SCAN relaxation of one form of the boundary, with single points of it and of the perfect crystal, in our DFT code (148 atoms): 289 s on 32 vCPUs (AMD EPYC).", "r²SCAN single points of the bicrystal and the perfect crystal, in our DFT code (148 atoms): 914 s on 32 vCPUs (AMD EPYC).", "search for the weakest cut, on the learned potential PET-MAD (148 atoms): 190 s on 16 vCPUs (AMD EPYC).", "r²SCAN relaxation and single point of the cleaved cell, in our DFT code (148 atoms): 978 s on 32 vCPUs (AMD EPYC).", "PBEsol relaxation of the bulk, in our DFT code (2 atoms): 12 s on 16 vCPUs (AMD EPYC).", "PBEsol single points of the bicrystal and the perfect crystal, in our DFT code (148 atoms): 613 s on 32 vCPUs (AMD EPYC).", "PBEsol single point of the cleaved cell, in our DFT code (148 atoms): 405 s on 32 vCPUs (AMD EPYC).", "RPBE relaxation of the bulk, in our DFT code (2 atoms): 17 s on 16 vCPUs (AMD EPYC).", "RPBE single points of the bicrystal and the perfect crystal, in our DFT code (148 atoms): 347 s on 32 vCPUs (AMD EPYC).", "RPBE single point of the cleaved cell, in our DFT code (148 atoms): 436 s on 32 vCPUs (AMD EPYC).", "r²SCAN single points of the bicrystal and the perfect crystal, in our DFT code, 2 runs (72 to 76 atoms): 618 to 755 s each on 16 vCPUs (AMD EPYC)."]}